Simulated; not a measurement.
{"material": "P6₃/mmc YCuO₂(11-22) on F-43m InAs(100)", "family": "junctions of semiconductors and insulators", "design": {"substrate": "InAs", "film": "YCuO2", "fit": 1}, "method": "One abrupt interface between two stoichiometric slabs in vacuum, at 0 K, with the film strained to the substrate. Indices are on the axes of each space group's standard setting. Each crystal was relaxed beforehand in r²SCAN+rVV10 in VASP. The learned potential PET-MAD ranked its faces and endings, and with D3 chose the arrangement, and but for magnetic metals and some other magnets set the film's thinning and inner displacements and each slab's far face, which DFT holds as they are. r²SCAN+rVV10 in our DFT code (PAW, 480 eV, dipole correction) relaxed up to 6 Å on each side of the interface, and the same atoms of each slab alone, for up to three pairs of endings. The values are those of the pair with the highest work of separation less the cost of its two cuts, which is the potential's less what the bare slabs gain in DFT. Band edges are those of the unstrained bulk crystals in HSE06, plus any spin–orbit shift from r²SCAN in VASP, lined up by the atoms' potentials in each slab's middle, and followed to the interface along any field there.", "check_against_measurements": {"summary": "The valence offsets were compared with published measurements on 103 pairs, whatever face was measured, and the conduction offsets on 40, many of them derived from measured gaps. They were 0.91 and 0.93 eV off (root mean square). Half of the valence offsets were within 0.38 eV, but 19 missed by over 1 eV, and the worst by 3.9 eV. Sorted afterwards, those with a face that is said to be made neutral by a partly filled plane, or with a warning of a field, did no better than predicting no change, and those with a gap of over 6 eV were about 1.2 eV off. The work and the dipole are unchecked. About a fifth of the library was added after this comparison: most of its magnets, ordered alloys and semimetals, every crystal of over 24 atoms, and those with Pr, Nd or a noble gas.", "properties": {"valence offset": {"bar": "missed, with a mean error in a change of 0.92 eV, against a bar of 0.35 and 1.76 for predicting no change", "least_change_taken_as_resolved": "0.95 eV"}, "conduction offset": {"bar": "missed, with a mean error in a change of 0.70 eV, against a bar of 0.35 and 1.42 for predicting no change", "least_change_taken_as_resolved": "0.95 eV"}}}, "known_limit": "Our DFT code often warns that a k-mesh, which is shifted off Γ, lacks the crystal's symmetry. For 107 bulk crystals with that warning, the HSE06 gaps were within 0.1 eV of VASP's. Its effect on the slabs is untested.", "warnings": ["Nothing tests how far the two crystals would react in time, or whether this interface could be grown. Other faces, endings or oxygen contents can give very different values."], "caution": "Some of these results are doubtful; see the notes after them.", "substrate": {"formula": "InAs", "space_group": "F-43m", "lattice_lengths_A": [6.088, 6.088, 6.088], "face": "(100)", "cells_in_the_ending": 2, "outer_planes_before_relaxing": "In, As₂ at 1.5 Å", "on_the_relaxed_bare_face": "each element's outermost atom lies at a depth of 0.0 Å for In and 0.2 Å for As", "hse06_gap_eV": 0.29, "r2scan_rvv10_gap_without_spin_orbit_coupling_eV": 0.12, "spin_orbit_coupling_included": true, "bare_ionisation_energy_eV": 4.78, "bare_electron_affinity_eV": 4.49}, "film": {"formula": "YCuO2", "space_group": "P6_3/mmc", "lattice_lengths_A": [3.519, 3.519, 11.347], "face": "(11-22)", "cells_in_the_ending": 1, "outer_planes_before_relaxing": "O, Cu at 0.5 Å, O at 1.1 Å, Y₂ at 1.4 Å (the cut goes through a plane of O₂, and leaves it partly filled, with O)", "on_the_relaxed_bare_face": "each element's outermost atom lies at a depth of 0.0 Å for O, 0.5 Å for Cu and 1.2 Å for Y", "note": "The lattice lengths are the unstrained crystal's, and the bare levels the strained film's.", "hse06_gap_eV": 3.93, "r2scan_rvv10_gap_without_spin_orbit_coupling_eV": 2.94, "spin_orbit_coupling_included": true, "bare_ionisation_energy_eV": 5.74, "bare_electron_affinity_eV": 1.82}, "fit": "1 cell of YCuO₂(11-22) on 4 of InAs(100), with [1-100] along [001], in 74.1 Å² and 152 atoms; the film is strained by +2.5% and −0.1% in the plane and −1.3% along its normal", "values": {"valence_offset_eV": -1.73, "conduction_offset_eV": 1.91, "work_of_separation_J_per_m2": 0.95, "shortest_distance_across_A": 2.15, "interface_dipole_eV": -0.77, "alignment": "straddling (type I), with the lower conduction edge in InAs and the higher valence edge in InAs"}, "standard_errors": {}, "definitions": {"valence_offset_eV": "The film's valence edge less the substrate's.", "conduction_offset_eV": "The film's conduction edge less the substrate's.", "work_of_separation_J_per_m2": "The energy to part the interface into two relaxed slabs, with the film still strained.", "shortest_distance_across_A": "The shortest distance between an atom of the substrate and one of the film.", "interface_dipole_eV": "How far joining raises the film's levels against the substrate's, from where a common vacuum level puts them."}, "search": ["the learned potential PET-MAD, with D3's dispersion, relaxed 32 placings of 2 pairs of endings, and has a work of separation of 1.01 J/m² for this one", "InAs(100) is made neutral by a partly filled outer plane, and ends, before relaxing and in 2 cells of its face, in In, As₂ at 1.5 Å", "YCuO₂ ends, before relaxing and in one cell of its face, in O, Cu at 0.5 Å, O at 1.1 Å, Y₂ at 1.4 Å (the cut goes through a plane of O₂, and leaves it partly filled, with O)"], "other_endings": ["in the same DFT with InAs ending in As, In₂ at 1.5 Å, which ranks 0.13 J/m² behind: valence offset −1.27 eV, conduction offset +2.37 eV, dipole −0.65 eV and work of separation 1.17 J/m², with a bare ionisation energy of 5.13 eV for InAs and O–In nearest across (its joined cell's furthest atom, of As, moved 1.92 Å; less sure, for a rearranged joined cell and a rearranged bare slab)"], "bonding": "shortest distance across 2.15 Å (O–In, the film's atom first); contacts within 1.17 times their covalent radii and 0.7 Å of both atoms' shortest: O–In 4.0 per nm² at 2.15–2.30 Å, Cu–As 1.3 per nm² at 2.72 Å, Y–As 4.0 per nm² at 2.96–3.54 Å", "structure": {"cell_A": [[4.305, 4.305, 0.0], [-8.609, 8.609, 0.0], [0.0, 0.0, 56.0]], "symbols": "In As As In In As As In In As As In In As As In In As As In In As As In In As As In In As As In In As As In In As As In In As As In In As As In In As As In In As As In In As As In In As As In O Cu O Y Y O O Cu Cu O O Y Y O O Cu Cu O O Y Y O O Cu Cu O O Y Y O O Cu Cu O O Y Y O O Cu Cu O O Y Y O O Cu Cu O O Y Y O O Cu Cu O O Y Y O O Cu Cu O O Y Y O O Cu Cu O O Y Y O O Cu Cu O O Y Y O Cu O", "substrate_atoms": 64, "positions_from_the_learned_potential_A": [[-4.3, 4.3, 7.1], [1.82, 4.31, 7.23], [-1.81, 4.31, 7.23], [-2.15, 6.46, 8.83], [-2.15, 2.15, 8.83], [-0.0, 2.15, 10.36], [0.0, 6.46, 10.36], [4.3, 4.3, 11.87], [-0.0, 4.3, 11.87], [2.15, 4.3, 13.4], [-2.15, 4.3, 13.4], [2.15, 2.15, 14.92], [-2.15, 2.15, 14.92], [-0.0, 2.15, 16.44], [0.0, 6.46, 16.44], [-4.3, 4.3, 17.96], [0.0, 4.3, 17.96], [2.15, 4.3, 19.48], [-2.15, 4.3, 19.48], [2.15, 2.15, 21.0], [2.15, 6.46, 21.0], [0.0, 2.15, 22.53], [0.0, 6.46, 22.53], [-4.3, 4.3, 24.05], [0.0, 4.3, 24.05], [2.14, 4.34, 25.62], [-2.1, 4.23, 25.53], [-2.06, 6.37, 27.03], [-2.04, 2.18, 27.19], [-0.04, 2.04, 29.04], [0.07, 6.95, 28.58], [0.03, 4.6, 29.61], [-8.6, 8.61, 7.1], [-2.49, 8.61, 7.23], [-6.11, 8.61, 7.23], [2.15, 2.16, 8.83], [-6.46, 6.46, 8.83], [-4.3, 6.45, 10.36], [-4.3, 10.77, 10.36], [-0.0, 8.61, 11.87], [-4.3, 8.61, 11.87], [-2.15, 8.61, 13.4], [-6.46, 8.61, 13.4], [-2.15, 6.46, 14.92], [-6.46, 6.46, 14.92], [-4.3, 6.46, 16.44], [-4.3, 10.76, 16.44], [-8.61, 8.61, 17.96], [-4.3, 8.61, 17.96], [-2.15, 8.61, 19.48], [-6.46, 8.61, 19.48], [-2.15, 6.46, 21.0], [-2.15, 10.76, 21.0], [-4.3, 6.46, 22.53], [-4.3, 10.76, 22.53], [-8.61, 8.61, 24.05], [-4.3, 8.61, 24.05], [-2.17, 8.54, 25.52], [-6.48, 8.67, 25.59], [1.96, 2.22, 27.18], [-2.22, 10.72, 26.97], [-4.31, 5.79, 28.39], [-4.39, 10.89, 28.59], [-4.31, 8.31, 28.6], [-0.56, 6.91, 48.9], [-1.61, 8.22, 48.34], [-2.84, 9.52, 48.01], [-0.54, 5.29, 47.72], [-6.57, 7.26, 47.66], [-2.39, 4.37, 47.31], [-6.02, 9.34, 47.31], [-3.7, 5.54, 46.95], [1.4, 1.97, 46.83], [0.17, 3.3, 46.54], [-4.81, 6.9, 46.5], [-1.97, 2.72, 46.02], [-4.07, 9.07, 46.24], [0.27, 6.12, 45.82], [-3.31, 11.21, 45.8], [-0.96, 7.43, 45.37], [-4.52, 12.48, 45.29], [2.81, 5.09, 44.87], [-2.22, 8.64, 44.83], [0.74, 4.26, 44.53], [-5.77, 6.46, 44.47], [-1.43, 3.61, 44.12], [-5.04, 8.59, 44.15], [-2.68, 4.84, 43.61], [-6.28, 9.82, 43.65], [1.09, 2.47, 43.17], [-3.93, 6.06, 43.16], [-1.07, 1.75, 42.85], [-3.22, 8.21, 42.84], [1.07, 5.34, 42.53], [-2.52, 10.36, 42.53], [-0.16, 6.59, 42.01], [-3.75, 11.6, 42.02], [3.62, 4.24, 41.51], [-1.4, 7.84, 41.5], [1.46, 3.53, 41.19], [-5.0, 5.68, 41.19], [-0.7, 2.81, 40.87], [-4.29, 7.83, 40.87], [-1.94, 4.06, 40.36], [-5.53, 9.07, 40.36], [-6.77, 10.32, 39.85], [-3.17, 5.31, 39.85], [-0.32, 1.0, 39.53], [-2.47, 7.45, 39.53], [1.83, 4.58, 39.21], [-1.76, 9.6, 39.21], [0.59, 5.83, 38.7], [-3.0, 10.85, 38.7], [-4.24, 12.1, 38.19], [-0.64, 7.08, 38.19], [2.21, 2.77, 37.87], [-4.24, 4.92, 37.87], [0.05, 2.05, 37.55], [-3.54, 7.07, 37.55], [-1.18, 3.3, 37.04], [-4.77, 8.32, 37.04], [-6.01, 9.57, 36.53], [-2.42, 4.55, 36.53], [-8.17, 8.85, 36.21], [-1.71, 6.7, 36.21], [2.63, 3.81, 35.88], [-0.92, 8.78, 35.86], [1.36, 5.03, 35.39], [-2.17, 10.03, 35.49], [-3.41, 11.28, 35.04], [0.1, 6.23, 34.88], [-5.58, 10.64, 34.57], [-3.42, 4.03, 34.54], [0.96, 1.2, 34.2], [-2.69, 6.17, 34.15], [-0.36, 2.35, 33.73], [-3.87, 7.49, 33.68], [-5.06, 8.86, 33.25], [-1.64, 3.53, 33.21], [-7.04, 7.87, 33.18], [-0.86, 5.68, 32.87], [-4.89, 11.68, 32.64], [-0.05, 7.79, 32.46], [2.37, 4.19, 32.16], [-1.12, 9.23, 32.08], [-2.34, 10.55, 31.85], [1.0, 5.22, 31.58], [-4.26, 9.89, 31.38], [-2.63, 3.03, 31.23], [-1.78, 5.0, 30.88], [-3.02, 6.34, 30.59], [-3.83, 7.97, 30.67]], "relaxed_positions_A": [[-4.3, 4.3, 7.1], [1.82, 4.31, 7.23], [-1.81, 4.31, 7.23], [-2.15, 6.46, 8.83], [-2.15, 2.15, 8.83], [-0.0, 2.15, 10.36], [0.0, 6.46, 10.36], [4.3, 4.3, 11.87], [0.0, 4.3, 11.87], [2.15, 4.3, 13.4], [-2.15, 4.3, 13.4], [2.15, 2.15, 14.92], [-2.15, 2.15, 14.92], [0.0, 2.15, 16.44], [0.0, 6.46, 16.44], [-4.3, 4.3, 17.96], [0.0, 4.3, 17.96], [2.15, 4.3, 19.48], [-2.15, 4.3, 19.48], [2.15, 2.15, 21.0], [2.15, 6.46, 21.0], [0.0, 2.15, 22.53], [0.0, 6.46, 22.53], [-4.3, 4.3, 24.05], [0.0, 4.3, 24.05], [2.14, 4.32, 25.63], [-2.1, 4.22, 25.53], [-2.1, 6.36, 27.03], [-2.06, 2.17, 27.2], [-0.04, 2.05, 29.05], [0.05, 6.93, 28.6], [0.04, 4.6, 29.64], [-8.6, 8.61, 7.1], [-2.49, 8.61, 7.23], [-6.11, 8.61, 7.23], [2.15, 2.16, 8.83], [-6.46, 6.46, 8.83], [-4.3, 6.45, 10.36], [-4.3, 10.77, 10.36], [0.0, 8.61, 11.87], [-4.3, 8.61, 11.87], [-2.15, 8.61, 13.4], [-6.46, 8.61, 13.4], [-2.15, 6.46, 14.92], [-6.46, 6.46, 14.92], [-4.3, 6.46, 16.44], [-4.3, 10.76, 16.44], [-8.61, 8.61, 17.96], [-4.3, 8.61, 17.96], [-2.15, 8.61, 19.48], [-6.46, 8.61, 19.48], [-2.15, 6.46, 21.0], [-2.15, 10.76, 21.0], [-4.3, 6.46, 22.53], [-4.3, 10.76, 22.53], [-8.61, 8.61, 24.05], [-4.3, 8.61, 24.05], [-2.18, 8.53, 25.51], [-6.48, 8.67, 25.6], [1.99, 2.21, 27.21], [-2.18, 10.71, 26.96], [-4.33, 5.83, 28.43], [-4.35, 10.91, 28.61], [-4.24, 8.33, 28.7], [-0.55, 6.95, 48.91], [-1.61, 8.26, 48.36], [-2.84, 9.56, 48.02], [-0.53, 5.33, 47.74], [-6.57, 7.29, 47.68], [-2.39, 4.4, 47.32], [-6.01, 9.37, 47.33], [-3.7, 5.58, 46.97], [1.4, 2.01, 46.85], [0.17, 3.33, 46.55], [-4.81, 6.94, 46.52], [-1.97, 2.76, 46.04], [-4.07, 9.1, 46.26], [0.28, 6.16, 45.83], [-3.31, 11.25, 45.81], [-0.96, 7.46, 45.38], [-4.51, 12.52, 45.31], [2.81, 5.13, 44.88], [-2.21, 8.68, 44.85], [0.74, 4.3, 44.55], [-5.76, 6.49, 44.48], [-1.43, 3.64, 44.14], [-5.04, 8.63, 44.17], [-2.67, 4.87, 43.63], [-6.28, 9.86, 43.67], [1.09, 2.5, 43.18], [-3.92, 6.1, 43.18], [-1.07, 1.79, 42.86], [-3.22, 8.25, 42.86], [1.08, 5.37, 42.54], [-2.51, 10.39, 42.54], [-0.16, 6.62, 42.03], [-3.75, 11.64, 42.03], [3.62, 4.28, 41.52], [-1.39, 7.87, 41.52], [1.46, 3.56, 41.2], [-4.99, 5.72, 41.2], [-0.7, 2.84, 40.88], [-4.29, 7.86, 40.88], [-1.93, 4.09, 40.37], [-5.52, 9.11, 40.37], [-6.76, 10.36, 39.87], [-3.17, 5.34, 39.86], [-0.31, 1.03, 39.55], [-2.46, 7.49, 39.54], [1.83, 4.62, 39.23], [-1.76, 9.64, 39.23], [0.6, 5.87, 38.71], [-2.99, 10.89, 38.72], [-4.23, 12.13, 38.21], [-0.64, 7.12, 38.2], [2.22, 2.81, 37.89], [-4.24, 4.96, 37.89], [0.06, 2.09, 37.57], [-3.53, 7.11, 37.57], [-1.18, 3.34, 37.06], [-4.77, 8.36, 37.06], [-6.01, 9.6, 36.55], [-2.41, 4.59, 36.55], [-8.17, 8.89, 36.23], [-1.71, 6.74, 36.23], [2.63, 3.86, 35.91], [-0.93, 8.82, 35.89], [1.37, 5.07, 35.41], [-2.17, 10.07, 35.51], [-3.4, 11.33, 35.06], [0.1, 6.26, 34.91], [-5.57, 10.69, 34.58], [-3.43, 4.08, 34.54], [0.96, 1.25, 34.23], [-2.68, 6.22, 34.19], [-0.36, 2.4, 33.77], [-3.86, 7.53, 33.69], [-5.04, 8.91, 33.29], [-1.64, 3.57, 33.25], [-7.03, 7.93, 33.19], [-0.87, 5.71, 32.87], [-4.88, 11.73, 32.68], [-0.06, 7.82, 32.49], [2.37, 4.21, 32.19], [-1.11, 9.27, 32.13], [-2.3, 10.6, 31.9], [1.01, 5.24, 31.62], [-4.22, 9.94, 31.41], [-2.65, 3.06, 31.24], [-1.75, 4.99, 30.89], [-2.95, 6.38, 30.71], [-3.74, 8.02, 30.77]], "largest_force_eV_per_A": 0.078}, "notes_on_the_results": {"warnings": ["InAs's bare levels, and so the dipole, are those of its partly filled plane, and may be far from a real surface's. So may the line-up, where the crystals hardly bond.", "r²SCAN all but closes InAs's gap, so its edges are less sure.", "YCuO₂'s bare levels, and so the dipole, are those of its partly filled plane, and may be far from a real surface's. So may the line-up, where the crystals hardly bond.", "The joined cell has rearranged, moving an atom of In in InAs by 1.5 Å, and another search could end elsewhere.", "Alone, the slab of InAs has rearranged, moving an atom of In by 1.2 Å, much as in the joined cell. Its bare levels are that slab's, and the work is measured against it."]}, "run_times": ["structure search with the learned potential PET-MAD and D3 (152 atoms): 242 s on 16 vCPUs (Intel Xeon).", "r²SCAN+rVV10 potentials and edges of a bulk crystal in our DFT code, 2 runs (2 to 8 atoms): 4 to 6 s each on 16 vCPUs (AMD EPYC).", "HSE06 band edges of a bulk crystal in our DFT code, 2 runs (2 to 8 atoms): 6 to 12 s each on 16 vCPUs (AMD EPYC).", "r²SCAN+rVV10 relaxation of a slab in our DFT code, 5 runs (64 to 152 atoms): 120 to 733 s each on 16 vCPUs (AMD EPYC, Intel Xeon).", "r²SCAN+rVV10 single point of a slab in our DFT code, 5 runs (64 to 152 atoms): 48 to 307 s each on 16 vCPUs (AMD EPYC, Intel Xeon)."]}